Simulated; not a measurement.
{"formula": "La2Ti4O11", "space_group": "C2/c", "property": "phonon spectrum", "method": {"name": "harmonic phonons by finite displacements in r²SCAN", "program": "The DFT code for the forces and phonopy 4.13 for the interpolation, with our own scripts for the force constants and sums", "known_error": "In our tests of r²SCAN on insulators without moments, the highest optical frequency at Γ, without any longitudinal shift, was typically 1.3% from the measured one (91 crystals) and the entropy at 298 K 1.2% (62), with nine in ten within about 6 and 4%, but one soft polar mode was 30% too low."}, "notes": ["The force constants are from frozen waves at 6 distinct wavevectors, on a superlattice that is at least 10 Å across.", "The LO–TO splitting is from Born charges and ε∞ found by perturbation theory with r²SCAN.", "The optical frequencies at Γ are without the shift of the longitudinal modes.", "The sums over the modes are given whether or not the crystal survives to each temperature, and leave out anharmonicity and thermal expansion.", "An instability between the calculated wavevectors could be missed, as could a weak one to a uniform strain.", "The Debye temperature is that of a Debye spectrum with the same mean frequency, and can lie far from the usual one, which rests on the sound waves.", "The dispersion's lines are in the reciprocal axes of the conventional cell, and run from Γ up to the wave that doubles the primitive cell. A point with * is interpolated, which is least sure for the lowest branches, and can make a real mode imaginary. At ζ = 0 the longitudinal modes have their shift for that direction. Only the lowest and the highest modes are listed, and … stands for the rest.", "Wavevectors q are in the reciprocal axes of the conventional cell.", "The remaining notes are on the crystal's structure and ground state.", "In a wide-gap oxide of Ti, V, Nb, Ta, Mo or W, the gap in r²SCAN is typically 0 to 15% below the measured edge of absorption, by our tests."], "structure": {"cell": {"a": 13.886, "b": 5.088, "c": 12.91, "beta": 109.36}, "sites": [["La", "8f", 0.1979, 0.0058, 0.0965], ["Ti", "8f", 0.0299, 0.4535, 0.9029], ["Ti", "8f", 0.1071, 0.0488, 0.3114], ["O", "4e", 0, 0.3391, 0.25], ["O", "8f", 0.0428, 0.1478, 0.6696], ["O", "8f", 0.0673, 0.3546, 0.0556], ["O", "8f", 0.1352, 0.2721, 0.438], ["O", "8f", 0.155, 0.2368, 0.9042], ["O", "8f", 0.2161, 0.1476, 0.2808]], "relaxed_in": "r²SCAN", "starting_structure": "a guess, made by putting other elements into another crystal's structure, and relaxing or resizing it with learned potentials"}, "values": {"has_imaginary_modes": false, "highest_frequency_cm-1": 829, "optical_frequencies_at_gamma_cm-1": [65, 74, 90, 92, 103, 106, 111, 122, 123, 126, 128, 133, 135, 136, 155, 155, 156, 159, 171, 172, 175, 175, 179, 187, 193, 207, 207, 208, 219, 221, 228, 232, 240, 252, 258, 263, 265, 273, 286, 291, 295, 298, 307, 312, 320, 328, 334, 334, 342, 343, 343, 365, 368, 369, 373, 375, 392, 402, 407, 415, 433, 438, 439, 440, 448, 450, 454, 455, 461, 465, 466, 476, 487, 493, 498, 498, 508, 513, 550, 562, 571, 577, 590, 599, 606, 614, 628, 649, 669, 692, 693, 726, 728, 736, 741, 756, 761, 808, 813], "highest_longitudinal_frequency_at_gamma_cm-1": 828, "frequencies_at_zone_boundary_cm-1": {"q = (0, 0, 1/2)": [46, 46, 49, 49, 88, 88, 95, 95, 106, 106, 112, 112, 116, 116, 140, 140, 150, 150, 157, 157, 160, 160, 173, 173, 183, 183, 194, 194, 213, 213, 215, 215, 227, 227, 238, 238, 250, 250, 269, 269, 287, 287, 292, 292, 304, 304, 324, 324, 330, 330, 338, 338, 349, 349, 365, 365, 376, 376, 395, 395, 416, 416, 432, 432, 437, 437, 443, 443, 452, 452, 464, 464, 466, 466, 490, 490, 497, 497, 506, 506, 558, 558, 572, 572, 596, 596, 608, 608, 630, 630, 681, 681, 699, 699, 731, 731, 744, 744, 765, 765, 811, 811], "q = (1, 0, 0)": [55, 66, 66, 79, 79, 88, 88, 90, 101, 105, 112, 124, 127, 130, 132, 144, 144, 148, 151, 152, 158, 164, 167, 179, 179, 191, 198, 199, 204, 210, 213, 222, 222, 228, 236, 246, 249, 251, 256, 265, 275, 276, 284, 291, 296, 299, 317, 320, 325, 341, 345, 348, 351, 368, 369, 369, 376, 382, 389, 396, 402, 407, 408, 421, 426, 438, 440, 441, 442, 450, 463, 471, 472, 478, 485, 485, 491, 500, 512, 513, 513, 527, 540, 565, 568, 581, 611, 620, 622, 630, 666, 671, 709, 710, 723, 729, 746, 749, 804, 805, 816, 818], "q = (1, 0, 1/2)": [66, 66, 77, 77, 82, 82, 91, 91, 104, 104, 110, 110, 127, 127, 131, 131, 149, 149, 152, 152, 156, 156, 170, 170, 190, 190, 203, 203, 207, 207, 215, 215, 238, 238, 240, 240, 246, 246, 270, 270, 270, 270, 287, 287, 296, 296, 325, 325, 333, 333, 346, 346, 358, 358, 369, 369, 376, 376, 397, 397, 408, 408, 423, 423, 430, 430, 442, 442, 446, 446, 458, 458, 469, 469, 489, 489, 497, 497, 513, 513, 520, 520, 551, 551, 577, 577, 602, 602, 646, 646, 660, 660, 711, 711, 725, 725, 748, 748, 798, 798, 823, 823], "q = (1/2, 1/2, 0)": [76, 81, 83, 85, 91, 95, 96, 98, 98, 100, 107, 124, 131, 134, 138, 142, 157, 162, 168, 171, 171, 182, 183, 194, 195, 207, 211, 212, 216, 219, 225, 225, 231, 241, 242, 251, 265, 271, 276, 279, 279, 286, 289, 289, 308, 309, 316, 317, 322, 324, 333, 336, 340, 344, 346, 362, 364, 366, 380, 392, 393, 403, 411, 423, 424, 433, 439, 448, 450, 453, 460, 461, 465, 474, 481, 488, 498, 505, 511, 516, 529, 534, 561, 579, 588, 593, 596, 607, 619, 650, 677, 682, 687, 699, 711, 724, 744, 747, 765, 780, 803, 804], "q = (1/2, 1/2, 1/2)": [77, 81, 82, 89, 90, 93, 97, 97, 105, 106, 112, 116, 123, 126, 150, 151, 152, 156, 167, 169, 176, 180, 186, 197, 202, 203, 207, 209, 213, 216, 223, 226, 237, 243, 245, 247, 266, 269, 272, 280, 282, 285, 291, 291, 307, 307, 315, 318, 323, 326, 331, 333, 341, 344, 352, 354, 361, 362, 390, 396, 400, 402, 413, 414, 429, 432, 436, 445, 449, 454, 458, 462, 466, 470, 484, 491, 494, 509, 515, 518, 521, 538, 561, 573, 586, 588, 604, 611, 623, 638, 678, 682, 691, 696, 714, 723, 742, 748, 766, 780, 802, 806]}, "dispersion_cm-1": {"(ζ, 0, 0)": {"ζ = 0": [0, 0, 0, 66, 74, 90, 92, 103, 106, 111, 123, 126, 128, 130, 133, 136, 141, "…", 741, 761, 808, 813, 815], "ζ = 1/2*": [36, 42, 64, 69, 76, 87, 96, 97, 102, 103, 112, 122, 123, 133, 134, "…", 746, 785, 806, 816, 817], "ζ = 1": [55, 66, 66, 79, 79, 88, 88, 90, 101, 105, 113, 124, 127, 130, 132, "…", 749, 804, 805, 816, 818]}, "(0, ζ, 0)": {"ζ = 0": [0, 0, 0, 65, 75, 90, 92, 103, 106, 111, 122, 123, 127, 128, 133, 135, 138, "…", 756, 761, 781, 808, 814], "ζ = 1/2*": [77, 82, 83, 86, 86, 92, 95, 97, 102, 104, 106, 123, 131, 135, 138, 143, "…", 760, 762, 773, 802, 806], "ζ = 1": [55, 66, 66, 79, 79, 88, 88, 90, 101, 105, 113, 124, 127, 130, 132, "…", 749, 804, 805, 816, 818]}, "(0, 0, ζ)": {"ζ = 0": [0, 0, 0, 66, 74, 90, 92, 103, 106, 111, 123, 126, 126, 128, 133, 136, 141, "…", 744, 761, 769, 808, 813], "ζ = 1/4*": [25, 26, 47, 61, 67, 93, 93, 103, 104, 110, 114, 121, 121, 129, 130, "…", 744, 762, 768, 809, 812], "ζ = 1/2": [46, 46, 49, 49, 88, 88, 95, 95, 106, 106, 112, 112, 116, 116, 140, 140, 150, 150, 157, 157, 160, 160, 173, 173, 183, 183, 194, 194, 213, 213, "…", 699, 699, 731, 731, 743, 743, 765, 765, 811, 811]}}, "density_of_states": {"bin_width_cm-1": 50, "percent_of_modes": [0, 7, 8, 9, 9, 8, 9, 7, 8, 8, 4, 5, 3, 3, 5, 2, 2]}, "mean_frequency_cm-1": 364, "mean_frequency_by_element_cm-1": {"La": 127, "Ti": 320, "O": 424}, "debye_temperature_of_the_mean_frequency_K": 699, "widest_gap_cm-1": 0, "zero_point_energy_meV_per_atom": 67.8, "vibrational_free_energy_meV_per_atom": {"50 K": 68, "100 K": 66, "200 K": 57, "298 K": 41, "600 K": -43, "1000 K": -211}, "vibrational_entropy_J_per_K_mol_atoms": {"50 K": 1.2, "100 K": 4.6, "200 K": 12.3, "298 K": 19.1, "600 K": 33.9, "1000 K": 46.1}, "isochoric_heat_capacity_J_per_K_mol_atoms": {"50 K": 2.7, "100 K": 7.5, "200 K": 14.9, "298 K": 18.9, "600 K": 23.1, "1000 K": 24.2}, "isochoric_specific_heat_at_298_K_J_per_g_K": 0.498, "mean_on_site_force_constant_N_per_m": {"La": 178, "Ti": 384, "O": 203}, "rms_displacement_along_one_axis_at_298_K_Å": {"La": 0.075, "Ti": 0.071, "O": 0.085}, "rms_displacement_along_one_axis_at_0_K_Å": {"La": 0.034, "Ti": 0.04, "O": 0.057}, "rms_displacement_by_axis_at_298_K_Å": {"La": {"a": 0.08, "b": 0.078, "c": 0.067}, "Ti": {"a": 0.072, "b": 0.067, "c": 0.074}, "O": {"a": 0.089, "b": 0.085, "c": 0.081}}}, "ground_state": {"method": "r²SCAN", "program": "dft", "energy_above_hull_meV_per_atom": 0, "magnetic_order": "none"}, "notes_on_the_results": {"notes": ["The zone's boundary is listed only where a wave doubles the cell. The softest mode there has 54% of its kinetic energy on La, 24% on Ti and 21% on O, and moves the atoms mostly along b.", "The spectrum has no gap wider than 6 cm⁻¹."]}, "run_times": {"this_property": ["r²SCAN single point, 233 runs: from 13 s (34 atoms, 40 k-points) to 78 s (68 atoms, 20 k-points) on 16 vCPUs, summing to 2.6 h.", "r²SCAN DFPT permittivity and Born charges with their ground state (34 atoms, 30 k-points, further k-points of its own for the field's response): 37 s on 16 vCPUs (AMD EPYC).", "phonopy, phonon spectrum and thermal properties from given force constants (34 atoms): 59 s on 4 vCPUs (Intel Xeon).", "phonopy, phonon density of states from given force constants (34 atoms): 21 s on 4 vCPUs (Intel Xeon).", "phonopy, phonon dispersion from given force constants (34 atoms): 2 s on 4 vCPUs (Intel Xeon).", "Together these used 42 vCPU-hours."]}}